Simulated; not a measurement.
{"reaction": "Ir(EtCp)(chd) + CH3 → Ir(cyclo[CH2CHCHCHCHCH])(EtCp) + CH4", "what": "Abstraction in the gas: CH3 takes H from C.", "abbreviations": {"EtCp": "ethylcyclopentadienyl, C7H9", "chd": "1,3-cyclohexadiene, C6H8"}, "about": "One reaction of two uncharged molecules in the gas. The first is a precursor for atomic layer or chemical vapour deposition, a fragment of one or the product of its earlier exchanges, and the other a co-reactant, etchant, by-product or radical that it may meet. Such reactions run where doses overlap, and are only analogues of those on a surface. The reaction was listed by rule, so the same pair may react faster in another way, and its molecules may never have been made. Each is taken as a monomer, though some, such as BH3 and many of Al's, dimerise. Formulas show which atoms are joined, and no multiple bonds.", "method": {"program": "PySCF 2.15.1, in Gaussian basis sets with density fitting. Elements beyond Kr have scalar-relativistic core potentials, and lighter ones no relativity.", "search": "The learned potential OrbMol-v2 searched each molecule's shapes, conformers and spins. It sought the path from random guesses with the bonds half made, and by drawing the free molecules together, and followed each saddle down on both sides. Isomers of one complex are taken to interconvert freely.", "structures": "The lowest few forms of each molecule and the lowest path's saddles were relaxed in ωB97X-D3(BJ), in def2-TZVP with def2-SVP on C and H. So were that path's intermediates, and the reactants' complex and the deepest one where the potential binds them by over 34 kJ/mol, in one whole spin. That functional also gave the harmonic vibrations (by finite differences), the dipoles, the Mayer bond orders and the Hirshfeld charges, whose free atoms are spherical, spin-restricted Hartree–Fock ones.", "energies": "Single points on those structures in def2-TZVPD, with no counterpoise correction. ωB97M-V is the main method, and each molecule has the spin that is lowest in it. Open shells are unrestricted, and so is a singlet saddle, pair's complex or molecule with a partly filled d shell, where ωB97X-D3(BJ) finds that lower. Those states were tested for stability only in that functional, from which the others start. The d⁰ molecules of Cr, Ru and Os were tested too, unless a doubt says otherwise, but are taken as open shells only where all four functionals prefer that by 8 kJ/mol or more, since exact exchange favours it. Other singlet molecules are restricted and untested. r²SCAN has no exact exchange, and usually puts barriers too low. Spin–orbit coupling is left out, but for the levels of free O, OH and halogen atoms, which are from separate first-order PBE0 runs in our DFT code.", "thermal_terms": "Ideal gases at 1 bar, of rigid rotors with unscaled harmonic vibrations, each in one conformer. The entropy of modes under about 100 cm⁻¹ is damped by Grimme's formula. All the methods share these terms.", "rates": "Transition-state theory from the free reactants over each saddle, with Eckart's tunnelling. That is in series with their meeting, as hard spheres 5 Å across, and with the products' parting, by detailed balance with such a meeting (or for a single product, with its falling apart at kT/h). They're forward rates, in the limit of high pressure, with any complex in a steady state. An error of 10 kJ/mol changes one eightfold at 300 °C. The shared entropies' error can be tenfold too, and isn't in the spread."}, "known_errors": ["Against measurements on small molecules, ωB97M-V missed three of our five marks. Its reaction enthalpies are off by 7 kJ/mol on average (8%) in 27 cases with no transition metal, which passed, and by 20 (24%) in 14 with one, which missed. Its 16 rates of abstraction are off threefold on average, which passed. Its 12 other rates are off twentyfold, and their changes between like cases by 106%, which missed. The worst are its only two of transition metals: Ti(NMe2)4 with NH3 is ten million times too slow, for no known reason, and Fe(CO)4 with H2, which changes spin, 20,000 times too fast. Its 20 activation energies are off by 7 kJ/mol (42%), which missed. In that order CCSD(T), which lacks that Ti case, is off by 6%, 16%, elevenfold, eightfold and 21%. Four more cases have no calculated rate. Nearly all the rates are of silanes and germanes, and none is of Mo, W, Ru, Rh or Ir, nor of an exchange between centres, a silylation, an addition to an oxo or a transfer of O.", "In 47 random cases with a rate, most of them small, a separate search from other random starts gave one over ten times higher in 1 (2%), by 300,000 times, and over ten times lower in 2.", "DFT refines only the potential's lowest saddle for a stage, unless that fails. "], "molecules": {"Ir(EtCp)(chd)": {"spin": "singlet", "reacting_bonds": ["C–H 1.11 Å, order 0.93"], "charges_e": ["Ir +0.15", "C -0.08"], "dipole_D": 1.07, "symmetry_number": 1}, "CH3": {"spin": "doublet", "dipole_D": 0.0, "symmetry_number": 6}, "Ir(cyclo[CH2CHCHCHCHCH])(EtCp)": {"spin": "doublet", "charges_e": ["Ir +0.15"], "dipole_D": 1.14, "symmetry_number": 1}, "CH4": {"spin": "singlet", "reacting_bonds": ["C–H 1.10 Å, order 1.00"], "dipole_D": 0.0, "symmetry_number": 12}}, "reaction_enthalpy_at_298_K_kJ_mol": {"ωB97M-V": -61.7, "PW6B95-D3(BJ)": -72.4, "PBE0-D3(BJ)": -65.1, "r²SCAN-D4": -66.8, "range": "10.7 kJ/mol, 16% of their mean size", "signs": "agree"}, "of_which_zero_point_kJ_mol": 1.5, "reaction_entropy_at_298_K_J_mol_K": 8.4, "ωB97M-V_reaction_free_energy_at_1_bar_kJ_mol": {"100 °C": -64.8, "200 °C": -65.6, "300 °C": -66.4, "400 °C": -67.1}, "paths": [{"whole_spin": "doublet", "tries": 224, "path": "The lowest found. A lower one may exist.", "stages": [{"saddle_between": "the reactants' complex and the products' complex, by descents on the potential, whose saddle is like this one", "imaginary_mode_cm-1": "1630i", "enthalpy_over_the_free_reactants_at_298_K_kJ_mol": {"ωB97M-V": 33.6, "PW6B95-D3(BJ)": 22.2, "PBE0-D3(BJ)": 18.8, "r²SCAN-D4": 18.0, "range": "15.6 kJ/mol, 67% of their mean size", "signs": "agree"}, "of_which_zero_point_kJ_mol": -3.0, "entropy_at_298_K_J_mol_K": -144.3, "parting": ["C–H 1.28 Å, order 0.55"], "forming": ["C–H 1.42 Å, order 0.49"], "charge_on_the_first_reactants_atoms_e": 0.04, "spin_on_them": 0.47, "structure_Å": "Ir 0.00 0.00 0.00; C -1.56 -2.90 1.88; H -1.56 -3.96 2.18; H -2.51 -2.46 2.21; H -1.53 -2.86 0.78; C -0.37 -2.17 2.48; H 0.57 -2.67 2.19; H -0.42 -2.21 3.58; C -0.27 -0.72 2.07; C 0.94 0.05 2.04; H 1.94 -0.33 2.28; C 0.62 1.39 1.67; H 1.32 2.22 1.56; C -0.79 1.45 1.44; H -1.36 2.34 1.15; C -1.35 0.15 1.72; H -2.40 -0.11 1.69; C 1.20 -0.73 -1.57; H 2.28 -0.85 -1.47; C 0.60 0.50 -1.96; H 1.19 1.40 -2.18; C -0.85 0.48 -1.88; H -1.34 1.46 -1.98; C -1.64 -0.68 -2.43; H -1.97 -0.55 -3.48; H -2.73 -0.68 -1.77; C -0.95 -2.00 -2.14; H -1.65 -2.71 -1.67; H -0.59 -2.48 -3.07; C 0.23 -1.74 -1.20; H 0.63 -2.63 -0.71; C -3.88 -0.70 -0.93; H -3.91 0.31 -0.52; H -4.72 -0.96 -1.58; H -3.63 -1.47 -0.19"}], "lowest_complexes_found": [{"what": "the reactants' complex", "enthalpy_over_the_free_reactants_at_298_K_kJ_mol": {"ωB97M-V": -2.1, "PW6B95-D3(BJ)": -2.7, "PBE0-D3(BJ)": -2.4, "r²SCAN-D4": -1.8, "range": "0.9 kJ/mol, of values near zero", "signs": "too near zero to tell"}, "entropy_at_298_K_J_mol_K": -95.7, "parting": ["C–H 1.10 Å, order 0.92"], "forming": ["C–H 2.96 Å, order 0.00"], "charge_on_the_first_reactants_atoms_e": 0.0, "spin_on_them": 0.01}]}], "rates": {"°C": [100, 200, 300, 400], "log10_rate_constant_cm3_per_molecule_and_s": {"ωB97M-V": [-17.9, -17.1, -16.4, -16.0], "PW6B95-D3(BJ)": [-16.4, -15.8, -15.4, -15.1], "PBE0-D3(BJ)": [-15.9, -15.5, -15.1, -14.8], "r²SCAN-D4": [-15.8, -15.4, -15.0, -14.8], "range": [2.1, 1.7, 1.4, 1.2]}, "ωB97M-V_log10_chance_per_collision": [-8.6, -7.9, -7.3, -6.8], "ωB97M-V_limited_at_300_°C_by": "a saddle", "ωB97M-V_tunnelling_factor_at_the_highest_saddle": [6.5, 3.0, 2.1, 1.7]}, "run_times": ["search over shapes, conformers and spins, with the learned potential OrbMol-v2, 2 runs (30 to 31 atoms): 199 to 228 s each on 16 vCPUs (AMD EPYC).", "ωB97X-D3(BJ) relaxations and vibrations, and single points in four functionals, in PySCF, 2 runs (30 to 31 atoms): 3,992 to 4,893 s each on 16 vCPUs (AMD EPYC).", "search over shapes, conformers and spins, with the learned potential OrbMol-v2, 2 runs (4 to 5 atoms): 9 to 13 s each on 4 vCPUs (AMD EPYC, Intel Xeon).", "ωB97X-D3(BJ) relaxations and vibrations, and single points in four functionals, in PySCF, 2 runs (4 to 5 atoms): 15 to 17 s each on 4 vCPUs (AMD EPYC).", "search for a reaction's path, with the learned potential OrbMol-v2, 2 runs (35 atoms): 1,624 to 1,702 s each on 16 vCPUs (AMD EPYC).", "ωB97X-D3(BJ) saddle search and vibrations, and single points in four functionals, in PySCF (35 atoms): 8,728 s on 16 vCPUs (AMD EPYC).", "ωB97X-D3(BJ) relaxation of a complex, its vibrations, and single points in four functionals, in PySCF (35 atoms): 12,393 s on 16 vCPUs (AMD EPYC)."]}